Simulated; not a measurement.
{"title": "S dissolved in TaC, between its sites and at its vacancies", "series": ["Light impurities in TaC, at C vacancies", "Light impurities in TaC, at Ta vacancies", "Light impurities in TaC, between the sites", "S in conducting carbides, at vacancies", "S in conducting carbides, between the sites"], "method": "Plane-wave PAW DFT in VASP 6.6.1, in a neutral periodic cell of the ideal crystal, of fixed size, with no spin–orbit coupling. The supercells have no spin, though PBEsol tested the guest's main structures for a moment. The learned potentials PET-OMat-S 1.0 and PET-MAD-S 1.6 proposed structures and shaped the optimiser's steps, and give none of the values. r²SCAN relaxed them with quicker settings: a coarse 2×2×2 k-mesh, a smearing of 0.2 eV, a cutoff of 400 eV, and softer PAW datasets, some with fewer semicore shells. Those also gave the guest's force constants, by central differences with the host held still. Its final energies are single points at 500 eV, with the recommended or harder datasets, on a 5×5×5 mesh in the coarse mesh's density (Harris's energy), extrapolated from a smearing of 0.1 eV to none. For those each structure was given any symmetry that it had within 0.1 Å, and stretched to those datasets' lattice, which was relaxed at 800 eV. r²SCAN+rVV10, PBEsol and RPBE gave single points at those structures on the coarse mesh, stretched to each one's own lattice (for r²SCAN+rVV10 only to first order, by the pressure), and take r²SCAN's correction for the mesh and its force constants. Each relaxed its own gases and elements.", "search": "Each potential relaxed the guest from starts all over the crystal and within 2.8 Å of each vacancy, and shook the lowest forms. Forms with a neighbour of another element in the vacancy, and the guest at that neighbour's site, were also sought. r²SCAN screened the unlike low ones by single points, and relaxed the likeliest. A lower form can be missed, and the guest meets no other defect or guest. Twenty random cases were searched again, harder and from another seed but with the same potentials. They gave no lower interstitial, and one trap that was 0.04 eV lower. ", "definitions": "A solution energy is that of putting one guest atom in the crystal, in the lowest form found, and is positive where that costs energy. It's static unless it has the zero-point energies, of the guest and the gas alone. At a vacancy the guest may take the empty site or lie beside it, and the removed atom joins its own pure element (diamond; body-centred cubic Ta), so those energies are lower in a crystal that is poor in that element, and the sites are not for one equilibrium. A binding energy is that gained when an interstitial guest meets a vacancy that is already there. A solubility is the guests per host atom in equilibrium with 1 bar of each named gas, for an ideal gas and guests that don't meet. Above about −2 it only says how far the guest's activity must fall for the solution to be dilute, and any compound that the guest forms with the host would cap it. Values at a temperature count the guest's own harmonic vibrations and its equivalent places, but not the host's vibrations, expansion, melting or changes of phase, which can be worth a decade or two. A relaxation volume is the defect's swelling of the crystal at a fixed shape: the rise in the cell's pressure times its volume, over the bulk modulus for an even scaling of the perfect crystal. A free crystal's can differ much where the crystal is anisotropic or its atoms shift under pressure, and a small one even in sign. The strain energy is roughly what the even swelling would release, and hasn't been taken off.", "known_errors": "We found no sound measurement for this sort of guest and host, so these values are unchecked. In tests, a still finer mesh moved solution and binding energies by up to 0.07 eV (6%) in eight cases, harder datasets at 600 eV by up to 0.04 eV (1%) in six, and a self-consistent density moved five solution energies by up to 0.03 eV (1%). Seventeen metals' vacancies were within 3% of a second program's. The fine mesh's own correction can be 0.6 eV (20 to 60%), so the other methods, which borrow it, aren't wholly independent. The cell's size wasn't tested. Relaxation volumes come from the coarse mesh, and were up to 12% off for five interstitials, and probably about 20% for copper's vacancy, though one doubtful test gave 50%.", "doubts": ["Some of these results are doubtful; see the notes after them."], "host": {"name": "TaC", "structure": "rock salt", "space_group": "Fm-3m (225)", "r²SCAN lattice constants, Å": [4.467, 4.467, 4.467], "r²SCAN bulk modulus, under a uniform stretch with no relaxation, GPa": 339, "supercell": "128 sites, about 13 Å or more from their images", "formation energy, eV per atom": {"r²SCAN": -0.72, "r²SCAN+rVV10": -0.72, "PBEsol": -0.67, "RPBE": -0.64}, "r²SCAN mean Bader charges, e": {"Ta": 1.94, "C": -1.94}}, "forms": {"as an interstitial": {"solution energy, eV": {"from S₂ gas": {"static": {"r²SCAN": 6.37, "r²SCAN+rVV10": 6.25, "PBEsol": 6.23, "RPBE": 6.56}, "with zero-point energies": {"r²SCAN": 6.42, "r²SCAN+rVV10": 6.29, "PBEsol": 6.28, "RPBE": 6.61}}, "from H₂S, leaving H₂": {"static": {"r²SCAN": 7.19, "r²SCAN+rVV10": 7.06, "PBEsol": 7.2, "RPBE": 7.33}, "with zero-point energies": {"r²SCAN": 7.12, "r²SCAN+rVV10": 7.0, "PBEsol": 7.14, "RPBE": 7.27}}}, "agreement": "r²SCAN, r²SCAN+rVV10, PBEsol and RPBE put the static solution energy from S₂ gas from 6.23 to 6.56 eV, a spread of 5% of r²SCAN's value.", "log₁₀ of the solubility in this form": {"under S₂": {"100 °C": {"r²SCAN": -90.9, "r²SCAN+rVV10": -89.3, "PBEsol": -89.1, "RPBE": -93.5}, "400 °C": {"r²SCAN": -52.4, "r²SCAN+rVV10": -51.4, "PBEsol": -51.3, "RPBE": -53.8}, "800 °C": {"r²SCAN": -34.4, "r²SCAN+rVV10": -33.8, "PBEsol": -33.8, "RPBE": -35.3}}, "under H₂S and H₂": {"100 °C": {"r²SCAN": -98.9, "r²SCAN+rVV10": -97.1, "PBEsol": -99.0, "RPBE": -100.8}, "400 °C": {"r²SCAN": -55.7, "r²SCAN+rVV10": -54.8, "PBEsol": -55.8, "RPBE": -56.8}, "800 °C": {"r²SCAN": -35.6, "r²SCAN+rVV10": -35.0, "PBEsol": -35.7, "RPBE": -36.3}}}, "r²SCAN's lowest form": {"form": "The guest is on a site of C, 0.06 Å from its centre. Site with no atom of its own within 0.7 Å: C (3.2 Å from the guest). An atom of C (2.4 Å from the guest) lies off the sites, or shares one. An atom of C (3.7 Å from the guest) lies off the sites, or shares one.", "guest's nearest atoms' distances, Å": {"C": [2.36], "Ta": [2.42, 2.42, 2.45, 2.45, 2.54, 2.54]}, "guest's Bader charge, e": -1.21, "guest's Bader volume, Å³": 15.3, "quanta of the guest's vibrations, meV": [44, 49, 49], "relaxation volume, Å³": 20.7, "strain energy of the fixed cell, eV": 0.32, "atoms around the guest (x y z from it, Å)": "C 1.67 0.00 -1.67; Ta -2.42 0.00 -0.01; Ta 0.01 0.00 2.42; Ta 0.03 2.45 -0.03; Ta 0.03 -2.45 -0.03; Ta -0.18 0.00 -2.53; Ta 2.53 0.00 0.18; C -2.20 0.00 2.20; C -2.20 -2.24 -0.04; C 0.04 -2.24 2.20; C -2.20 2.24 -0.04; C 0.04 2.24 2.20; C 0.01 2.25 -2.28; C 2.28 2.25 -0.01; C 0.01 -2.25 -2.28; C 2.28 -2.25 -0.01; C -2.27 0.00 -2.27; C 2.27 0.00 2.27"}}, "at the C vacancy": {"lone vacancy's formation energy, eV": {"r²SCAN": 0.55, "r²SCAN+rVV10": 0.61, "PBEsol": 0.39, "RPBE": 0.38}, "solution energy, with the making of the vacancy, eV": {"from S₂ gas": {"static": {"r²SCAN": 1.03, "r²SCAN+rVV10": 0.86, "PBEsol": 0.78, "RPBE": 1.41}, "with zero-point energies": {"r²SCAN": 1.08, "r²SCAN+rVV10": 0.91, "PBEsol": 0.83, "RPBE": 1.46}}, "from H₂S, leaving H₂": {"static": {"r²SCAN": 1.85, "r²SCAN+rVV10": 1.68, "PBEsol": 1.75, "RPBE": 2.19}, "with zero-point energies": {"r²SCAN": 1.78, "r²SCAN+rVV10": 1.61, "PBEsol": 1.69, "RPBE": 2.13}}}, "binding energy, eV": {"static": {"r²SCAN": 5.89, "r²SCAN+rVV10": 6.0, "PBEsol": 5.84, "RPBE": 5.52}, "with zero-point energies": {"r²SCAN": 5.89, "r²SCAN+rVV10": 6.0, "PBEsol": 5.84, "RPBE": 5.52}}, "agreement": "r²SCAN, r²SCAN+rVV10, PBEsol and RPBE put the static binding energy from 5.52 to 6.00 eV, a spread of 8% of r²SCAN's value.", "log₁₀ of the vacancies per host atom that would trap half of the guests": {"100 °C": {"r²SCAN": -78.8, "r²SCAN+rVV10": -80.2, "PBEsol": -78.1, "RPBE": -73.8}, "400 °C": {"r²SCAN": -43.3, "r²SCAN+rVV10": -44.1, "PBEsol": -43.0, "RPBE": -40.5}, "800 °C": {"r²SCAN": -26.9, "r²SCAN+rVV10": -27.4, "PBEsol": -26.7, "RPBE": -25.1}}, "in r²SCAN": {"form": "The guest is on a site of C, 0.0 Å from its centre.", "guest's nearest atoms' distances, Å": {"Ta": [2.46, 2.46, 2.46, 2.46, 2.46, 2.46], "C": [3.16, 3.16, 3.16, 3.16, 3.16, 3.16, 3.16, 3.16, 3.16, 3.16, 3.16, 3.16]}, "guest's Bader charge, e": -1.31, "guest's Bader volume, Å³": 15.8, "quanta of the guest's vibrations, meV": [48, 48, 48], "relaxation volume, Å³": 10.2, "strain energy of the fixed cell, eV": 0.08, "atoms around the guest (x y z from it, Å)": "Ta -2.46 0.00 0.00; Ta 0.00 -2.46 0.00; Ta 0.00 0.00 2.46; Ta 0.00 0.00 -2.46; Ta 0.00 2.46 0.00; Ta 2.46 0.00 0.00; C 0.00 2.23 2.23; C 0.00 -2.23 -2.23; C 2.23 0.00 2.23; C 2.23 -2.23 0.00; C -2.23 0.00 -2.23; C -2.23 2.23 0.00; C 2.23 2.23 0.00; C 2.23 0.00 -2.23; C 0.00 2.23 -2.23; C -2.23 -2.23 0.00; C -2.23 0.00 2.23; C 0.00 -2.23 2.23"}}, "at the Ta vacancy": {"lone vacancy's formation energy, eV": {"r²SCAN": 3.35, "r²SCAN+rVV10": 3.57, "PBEsol": 4.13, "RPBE": 3.33}, "solution energy, with the making of the vacancy, eV": {"from S₂ gas": {"static": {"r²SCAN": 5.61, "r²SCAN+rVV10": 5.53, "PBEsol": 5.3, "RPBE": 5.61}, "with zero-point energies": {"r²SCAN": 5.65, "r²SCAN+rVV10": 5.57, "PBEsol": 5.35, "RPBE": 5.66}}, "from H₂S, leaving H₂": {"static": {"r²SCAN": 6.43, "r²SCAN+rVV10": 6.34, "PBEsol": 6.26, "RPBE": 6.39}, "with zero-point energies": {"r²SCAN": 6.36, "r²SCAN+rVV10": 6.28, "PBEsol": 6.2, "RPBE": 6.32}}}, "binding energy, eV": {"static": {"r²SCAN": 4.12, "r²SCAN+rVV10": 4.29, "PBEsol": 5.07, "RPBE": 4.27}, "with zero-point energies": {"r²SCAN": 4.12, "r²SCAN+rVV10": 4.29, "PBEsol": 5.07, "RPBE": 4.27}}, "agreement": "r²SCAN, r²SCAN+rVV10, PBEsol and RPBE put the static binding energy from 4.12 to 5.07 eV, a spread of 23% of r²SCAN's value.", "log₁₀ of the vacancies per host atom that would trap half of the guests": {"100 °C": {"r²SCAN": -56.3, "r²SCAN+rVV10": -58.5, "PBEsol": -69.1, "RPBE": -58.4}, "400 °C": {"r²SCAN": -31.5, "r²SCAN+rVV10": -32.7, "PBEsol": -38.6, "RPBE": -32.6}, "800 °C": {"r²SCAN": -20.0, "r²SCAN+rVV10": -20.8, "PBEsol": -24.4, "RPBE": -20.7}}, "in r²SCAN": {"form": "The guest is on a site of C, 0.13 Å from its centre. Site with no atom of its own within 0.7 Å: Ta (2.1 Å from the guest). An atom of C (2.8 Å from the guest) lies off the sites, or shares one.", "guest's nearest atoms' distances, Å": {"Ta": [2.43, 2.43, 2.44, 2.44, 2.51], "C": [2.79, 2.84, 2.84, 3.11, 3.11, 3.16]}, "guest's Bader charge, e": -1.16, "guest's Bader volume, Å³": 16.3, "quanta of the guest's vibrations, meV": [35, 52, 53], "relaxation volume, Å³": 5.0, "strain energy of the fixed cell, eV": 0.02, "atoms around the guest (x y z from it, Å)": "Ta 0.07 -2.43 0.00; Ta 0.07 0.00 -2.43; Ta 0.09 0.02 2.43; Ta 0.09 2.43 0.02; Ta 2.51 0.00 0.00; C -2.66 0.59 0.59; C -2.12 1.89 0.04; C -2.12 0.04 1.89; C -2.09 0.01 -2.30; C -2.09 -2.30 0.01; C 0.13 -2.23 -2.23; C 0.12 2.25 -2.22; C 0.12 -2.22 2.25; C 0.13 2.26 2.26; C 2.35 -2.23 0.01; C 2.35 0.01 -2.23; C 2.34 0.01 2.25; C 2.34 2.25 0.01"}}}, "notes_on_the_results": {"doubts": ["The fixed cell holds 0.32 eV of strain with the lowest interstitial, and in a larger one its energy would probably be lower by half of that or more."]}, "run_times": ["a perfect crystal, relaxed in r²SCAN in VASP, 4 runs (1 to 2 atoms): 60 to 200 s each on 32 vCPUs (AMD EPYC).", "a perfect crystal, relaxed in PBEsol in VASP, 3 runs (1 to 2 atoms): 45 to 65 s each on 32 vCPUs (AMD EPYC, Intel Xeon).", "a perfect crystal, relaxed in RPBE in VASP, 3 runs (1 to 2 atoms): 35 to 79 s each on 32 vCPUs (AMD EPYC, Intel Xeon).", "a perfect crystal, relaxed in r²SCAN+rVV10 in VASP, 3 runs (1 to 2 atoms): 43 to 73 s each on 32 vCPUs (AMD EPYC).", "a reference gas, relaxed in r²SCAN in VASP, with its vibrations, 3 runs (2 to 3 atoms): 197 to 384 s each on 16 vCPUs (AMD EPYC).", "a reference gas, relaxed in PBEsol in VASP, with its vibrations, 3 runs (2 to 3 atoms): 159 to 232 s each on 16 vCPUs (AMD EPYC).", "a reference gas, relaxed in RPBE in VASP, with its vibrations, 3 runs (2 to 3 atoms): 90 to 222 s each on 16 vCPUs (AMD EPYC, Intel Xeon).", "a reference gas, relaxed in r²SCAN+rVV10 in VASP, with its vibrations, 3 runs (2 to 3 atoms): 550 to 1,131 s each on 16 vCPUs (AMD EPYC, Intel Xeon).", "single points in r²SCAN and r²SCAN+rVV10 in VASP, with Bader charges by critic2, and r²SCAN's levels on the fine mesh, 7 runs (127 to 129 atoms): 2,503 to 13,504 s each on 32 vCPUs (AMD EPYC, Intel Xeon).", "a PBEsol single point in VASP, on the coarse mesh, 7 runs (127 to 129 atoms): 772 to 1,151 s each on 16 vCPUs (AMD EPYC, Intel Xeon).", "a RPBE single point in VASP, on the coarse mesh, 7 runs (127 to 129 atoms): 878 to 1,470 s each on 16 vCPUs (AMD EPYC, Intel Xeon).", "a search for forms and paths with the learned potential PET-OMat-S 1.0, which only proposes structures (129 atoms): 2,364 s on 8 vCPUs (AMD EPYC).", "a search for forms and paths with the learned potential PET-MAD-S 1.6, which only proposes structures (129 atoms): 4,118 s on 8 vCPUs (AMD EPYC).", "the choice of the next runs, with any further paths from the learned potential PET-OMat-S 1.0, 6 runs: 9 to 21 s each on 4 vCPUs (AMD EPYC, Intel Xeon).", "a r²SCAN single point in VASP, to screen a proposed structure, 48 runs (127 to 129 atoms): 474 to 1,265 s each on 16 vCPUs (AMD EPYC, Intel Xeon).", "a r²SCAN relaxation in VASP, with the guest's force constants, 8 runs (128 to 129 atoms): 1,983 to 4,965 s each on 32 vCPUs (AMD EPYC, Intel Xeon).", "a r²SCAN search for a saddle in VASP, with the guest's force constants and a descent to its ends, 2 runs (129 atoms): 5,587 to 7,248 s each on 32 vCPUs (AMD EPYC).", "a r²SCAN search for a saddle in VASP, from an elastic band, with the guest's force constants and a descent to its ends (129 atoms): 14,373 s on 32 vCPUs (AMD EPYC).", "PBEsol single points in VASP, with and without spin, 4 runs (128 to 129 atoms): 1,513 to 2,034 s each on 16 vCPUs (AMD EPYC, Intel Xeon).", "a search for single sites' forms with the learned potential PET-MAD-S 1.6, which only proposes structures, 2 runs (127 atoms): 612 to 637 s each on 4 vCPUs (AMD EPYC).", "a search for single sites' forms with the learned potential PET-OMat-S 1.0, which only proposes structures, 2 runs (127 atoms): 419 to 481 s each on 4 vCPUs (AMD EPYC).", "a r²SCAN relaxation in VASP, 2 runs (127 atoms): 1,530 to 2,041 s each on 32 vCPUs (AMD EPYC, Intel Xeon).", "a search for the guest's forms at a vacancy with the learned potential PET-OMat-S 1.0, which only proposes structures, 4 runs (128 atoms): 138 to 241 s each on 8 vCPUs (AMD EPYC).", "a search for the guest's forms at a vacancy with the learned potential PET-MAD-S 1.6, which only proposes structures, 2 runs (128 atoms): 178 to 197 s each on 8 vCPUs (Intel Xeon)."]}